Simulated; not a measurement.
{"formula": "Y3Ni8Ir", "space_group": "R-3m", "property": "Bader charges", "method": {"name": "r²SCAN, with Bader's analysis of the density", "program": "our DFT code", "known_error": "In our tests on over 100 crystals, our DFT code's and VASP's mean charges of an element differed by 0.01 e in the median, and by about 0.3 e at most, in perchlorates, where our DFT code's match a calculation with all the electrons."}, "notes": ["Sites are numbered by element in the order of the structure's list, and are given only where an element's atoms differ by 0.05 e or more.", "A Bader charge is not an oxidation state: in a salt it's usually smaller, and in an alloy it also counts how the atoms share the space.", "Our own script averages the atoms' charges, and gives any maximum of the density on a bond between two like atoms of a non-metal or metalloid to those atoms.", "Electrons between the atoms, as in an electride, count as an atom's unless the density has a maximum there.", "The values leave out spin–orbit coupling."], "caution": "The crystal's structure or ground state is in some doubt; see the notes after the results.", "structure": {"cell": {"a": 4.935, "c": 24.754}, "sites": [["Y", "3a", 0, 0, 0], ["Y", "6c", 0, 0, 0.1379], ["Ni", "6c", 0, 0, 0.3333], ["Ni", "18h", 0.1656, 0.8344, 0.2544], ["Ir", "3b", 0, 0, 0.5]], "relaxed_in": "r²SCAN", "starting_structure": "a guess, made by putting other elements into another crystal's structure, and relaxing or resizing it with learned potentials"}, "values": {"mean_charges_e": {"Y": 1.63, "Ni": -0.43, "Ir": -1.48}, "charges_of_unlike_sites_e": {"Y1": 1.71, "Y2": 1.59, "Ni1": -0.35, "Ni2": -0.45}, "mean_basin_volumes_Å3": {"Y": 14.1, "Ni": 13.7, "Ir": 21.9}}, "ground_state": {"method": "r²SCAN", "program": "our DFT code", "energy_above_hull_meV_per_atom": 0, "magnetic_order": "ferromagnetic", "kind_of_order_is_decided_in_this_method": false}, "notes_on_the_results": {"notes": ["The remaining notes are on the crystal's structure and ground state.", "The magnetic order is undecided, since the lowest states are too close to rank with confidence. DFT often gives a metal weak moments that the real one lacks, so this one's may not be real."]}, "run_times": {"this_property": ["Our DFT code, r²SCAN single point with Bader charges (12 atoms, 512 k-points, spin-polarised): 44 s on 16 vCPUs (Intel Xeon)."]}}